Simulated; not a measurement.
{"formula": "Y2AgSn3", "space_group": "Fmmm", "property": "electric field gradients and quadrupole couplings", "method": {"name": "r²SCAN", "program": "dft", "known_error": "In our tests on 74 crystals, 83 quadrupole couplings of various elements lay typically 10% from the measured ones, and within 25% four times in five, though small ones can be far off."}, "notes": ["The gradients are for atoms at rest. Vzz is the tensor's principal value of largest size. A site's number counts its element's sites in the structure's order.", "Spin–orbit coupling is left out, which can move the gradients at and beside Sn. In our tests it moved some heavy elements' by next to nothing, and Bi's in Bi₂Se₃ by over half."], "caution": "Some of these results are doubtful; see the notes after them.", "structure": {"cell": {"a": 10.166, "b": 7.085, "c": 16.566}, "sites": [["Y", "8f", 0.25, 0.25, 0.25], ["Y", "8h", 0, 0.2424, 0], ["Ag", "8i", 0, 0, 0.3326], ["Sn", "8i", 0, 0, 0.1674], ["Sn", "16n", 0.2632, 0, 0.0862]], "relaxed_in": "r²SCAN", "starting_structure": "a guess, made by putting other elements into a known structure and scaling its cell"}, "values": {"sites": {"Y1": {"Vzz_1e21_V_per_m2": -4.42, "asymmetry": 0.31}, "Y2": {"Vzz_1e21_V_per_m2": 3.64, "asymmetry": 0.27}, "Ag": {"Vzz_1e21_V_per_m2": -2.45, "asymmetry": 0.84, "Vzz_axis": "along c (towards a neighbouring Sn)"}, "Sn1": {"Vzz_1e21_V_per_m2": 15.7, "asymmetry": 0.2}, "Sn2": {"Vzz_1e21_V_per_m2": 3.36, "asymmetry": 0.97}}}, "ground_state": {"method": "r²SCAN", "program": "dft", "energy_above_hull_meV_per_atom": 185, "magnetic_order": "none"}, "notes_on_the_results": {"notes": ["By Löwdin's projections, Ag's d orbitals hold 9.78 electrons, and dxy + dx²−y² − (dxz + dyz)/2 − dz² is +0.03, with z along the axis of Vzz. These counts move charge from anions to cations, so they compare only between sites with like neighbours, and to about 0.03 electron. A positive imbalance makes Vzz more positive, but uneven p orbitals, which aren't counted, often outweigh it.", "At Y1, Y2, Sn1 and Sn2, a coarser mesh of k-points may change the gradient by up to a quarter, or by 0.04 × 10²¹ V/m² where it is small.", "Where the asymmetry is near 1, Vzz's sign and axis say little.", "The remaining notes are on the crystal's structure and ground state.", "The crystal's relaxation moved far from the starting structure."]}, "run_times": {"this_property": ["r²SCAN single point with electric field gradients, 2 runs (12 atoms): 10 s (300 k-points) and 18 s (720 k-points) on 16 vCPUs (AMD EPYC).", "r²SCAN single point (12 atoms, 300 k-points): 10 s on 16 vCPUs (AMD EPYC).", "Together these used 10 vCPU-minutes."]}}